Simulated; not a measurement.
{"material": "amorphous Si₈₆Ti₈Al₆ oxynitride with 12% N", "family": "silicate, aluminate and oxynitride glasses", "design": {"Al": 6, "Mg": 0, "Sr": 0, "La": 0, "Y": 0, "Sc": 0, "Ta": 0, "Ti": 8, "nitrogen": 12}, "nominal_atomic_percent": {"Si": 30.09, "Ti": 2.8, "Al": 2.1, "O": 57.22, "N": 7.8}, "method": "One small cell of this glass, which a learned potential quenched from the melt. r²SCAN in the DFT code relaxed the atoms without spin, in a cell whose volume the potential had set, and HSE06 was run on the result. A gap lies between a cell's highest filled and lowest empty levels at Γ, so tail and defect states count. The formation energy is from the elements' crystals and O₂ and N₂ molecules, with no correction. The quench is many orders of magnitude faster than any real melt's, and the glass has no hydrogen or pores, so a deposited film may be denser or lighter. This composition may crystallise, unmix or lose nitrogen when it is really melted.", "check_against_measurements": "None of these values has been checked against measurements.", "atoms_in_the_cell": {"Al": 2, "N": 6, "O": 46, "Si": 24, "Ti": 2}, "shows_crystalline_order": false, "formation_energy_ev_per_atom": -2.646, "r2scan_gap_ev": 2.274, "hse06_gap_ev": 3.426, "relaxation": {"converged": true, "steps": 25, "energy_change_ev": -0.6, "largest_force_left_ev_per_angstrom": 0.053}, "structure_from_the_learned_potential": {"cubic_cell_side_angstrom": 10.481, "positions_angstrom": {"Al": [[6.92, 8.911, 4.654], [1.428, 6.921, 4.64]], "N": [[7.909, 3.393, 8.759], [3.324, 10.025, 6.848], [9.061, 5.957, 9.917], [3.058, 2.742, 5.269], [8.53, 0.678, 7.706], [2.766, 2.831, 8.234]], "O": [[6.321, 1.391, 9.25], [8.485, 3.279, 5.665], [7.858, 5.644, 4.612], [4.919, 1.032, 4.27], [0.182, 4.311, 8.41], [4.548, 6.675, 10.234], [6.41, 9.888, 2.749], [5.478, 7.589, 1.973], [9.714, 1.094, 5.174], [5.105, 2.189, 6.69], [7.718, 8.035, 0.689], [6.434, 4.531, 6.509], [7.405, 1.237, 4.126], [2.608, 8.605, 0.758], [1.95, 8.695, 8.65], [1.783, 7.904, 3.221], [10.348, 4.204, 1.211], [0.181, 1.587, 1.737], [2.255, 5.346, 4.579], [1.834, 7.804, 6.093], [7.87, 7.996, 3.57], [5.414, 4.898, 1.715], [7.847, 9.17, 6.096], [3.427, 3.568, 2.768], [8.917, 1.131, 10.299], [0.999, 10.393, 10.336], [6.727, 6.73, 8.935], [5.952, 9.72, 7.994], [0.445, 9.913, 6.857], [4.935, 4.856, 8.51], [8.925, 6.078, 2.217], [8.388, 8.595, 8.715], [3.761, 10.434, 9.63], [3.157, 6.253, 1.806], [4.564, 7.535, 7.678], [8.729, 5.464, 7.193], [5.747, 2.171, 2.079], [5.381, 8.774, 5.429], [0.68, 2.375, 9.86], [0.7, 6.767, 0.986], [5.944, 9.747, 0.276], [9.003, 2.93, 3.147], [5.517, 3.597, 4.217], [10.18, 6.763, 4.491], [1.003, 3.316, 3.524], [0.548, 1.957, 7.235]], "Si": [[8.014, 7.328, 9.708], [6.119, 0.998, 3.175], [7.935, 4.786, 5.951], [9.093, 4.734, 8.624], [8.019, 1.705, 9.041], [7.779, 9.6, 7.61], [2.347, 9.546, 9.964], [10.019, 0.768, 6.739], [10.412, 3.067, 2.37], [2.425, 3.839, 4.082], [5.149, 6.455, 8.766], [6.472, 8.757, 1.464], [9.897, 5.763, 0.968], [8.789, 6.668, 3.731], [4.676, 6.323, 1.323], [8.677, 2.163, 4.524], [5.395, 0.015, 9.463], [2.011, 7.418, 1.726], [4.689, 8.964, 6.854], [1.108, 2.971, 8.443], [1.855, 9.076, 7.044], [4.72, 2.452, 5.09], [0.052, 1.175, 0.197], [5.038, 3.598, 2.623]], "Ti": [[3.054, 1.696, 6.925], [5.997, 3.528, 7.904]]}}, "structure_relaxed_by_dft": {"cubic_cell_side_angstrom": 10.481, "positions_angstrom": {"Al": [[7.066, 7.956, 5.061], [1.441, 6.886, 4.637]], "N": [[7.832, 3.367, 8.656], [3.4, 9.905, 6.731], [8.963, 5.914, 9.985], [3.185, 2.695, 5.132], [8.368, 0.524, 7.613], [2.454, 2.621, 7.855]], "O": [[6.321, 1.257, 9.259], [8.283, 3.47, 5.559], [7.683, 6.091, 4.855], [5.11, 1.066, 4.169], [0.151, 4.371, 8.595], [4.584, 6.713, 10.318], [6.511, 10.126, 2.318], [5.385, 7.725, 2.088], [9.73, 1.325, 5.256], [5.22, 2.247, 6.615], [7.633, 7.909, 0.804], [6.357, 4.76, 6.631], [7.573, 1.337, 3.944], [2.557, 8.604, 0.722], [1.882, 8.751, 8.601], [1.69, 7.909, 3.219], [10.398, 4.23, 1.192], [0.072, 1.597, 1.747], [2.348, 5.355, 4.555], [1.701, 7.821, 6.092], [8.032, 8.116, 3.623], [5.526, 5.074, 1.797], [7.952, 8.62, 6.367], [3.574, 3.66, 2.716], [9.028, 1.258, 10.133], [0.975, 10.413, 10.33], [6.705, 6.715, 8.904], [5.916, 9.605, 7.903], [0.617, 10.202, 6.798], [4.91, 4.786, 8.68], [8.878, 6.006, 2.265], [8.345, 8.636, 8.956], [3.724, 10.456, 9.553], [3.123, 6.296, 1.837], [4.456, 7.417, 7.755], [8.754, 5.492, 7.242], [5.892, 2.33, 2.02], [5.445, 8.344, 5.494], [0.969, 2.435, 10.014], [0.63, 6.792, 1.021], [5.823, 9.408, 0.018], [9.141, 3.18, 3.222], [5.651, 3.663, 4.197], [10.207, 6.521, 4.495], [1.169, 3.296, 3.417], [10.346, 2.088, 7.658]], "Si": [[7.933, 7.292, 9.802], [6.281, 1.068, 3.032], [7.854, 4.941, 6.025], [9.048, 4.738, 8.669], [7.993, 1.645, 8.931], [7.725, 9.426, 7.689], [2.301, 9.557, 9.928], [9.906, 0.817, 6.788], [0.01, 3.104, 2.353], [2.548, 3.863, 4.017], [5.119, 6.412, 8.849], [6.399, 8.79, 1.404], [9.871, 5.752, 0.998], [8.867, 6.727, 3.701], [4.657, 6.422, 1.418], [8.704, 2.32, 4.498], [5.346, 10.386, 9.364], [1.959, 7.447, 1.73], [4.667, 8.776, 6.825], [0.95, 2.956, 8.498], [1.869, 9.114, 6.991], [4.854, 2.466, 4.977], [0.114, 1.25, 0.179], [5.175, 3.709, 2.599]], "Ti": [[3.219, 1.599, 6.721], [5.977, 3.576, 7.888]]}}, "run_times": ["a learned potential's quench at 7 K/ps in LAMMPS, 4 melts to a run, 4 runs (400 atoms): 3,197 to 4,974 s each on 4 vCPUs (AMD EPYC).", "a learned potential's quench of 6 small cells in LAMMPS (80 atoms): 211 s on 4 vCPUs (AMD EPYC).", "r²SCAN relaxation, 6 runs (80 to 83 atoms): 36 to 192 s each on 16 vCPUs (AMD EPYC).", "r²SCAN single point, 6 runs (80 to 83 atoms): 9 to 12 s each on 16 vCPUs (AMD EPYC).", "HSE06 single point, 6 runs (80 to 83 atoms): 24 to 26 s each on 16 vCPUs (AMD EPYC, Intel Xeon)."]}